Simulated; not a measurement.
{"material": "amorphous Ge₁₇Sb₁₇Te₆₆", "family": "chalcogenide glasses", "design": {"Ge": 17, "As": 0, "Sb": 17, "Si": 0, "Ga": 0, "chalcogens": {"Te": 100}}, "nominal_atomic_percent": {"Ge": 17, "Sb": 17, "Te": 66.0}, "method": "One small cell of this glass, which a learned potential quenched from the melt. r²SCAN-D3 in the DFT code relaxed the atoms without spin, in a cell whose volume the potential had set, and HSE06 was run on the result. A gap lies between a cell's highest filled and lowest empty levels at Γ. The gap without tail states leaves about four orbitals per hundred atoms out of each band. The formation energy is from the elements' crystals, with no correction. The quench is many orders of magnitude faster than any real melt's, and the glass has no hydrogen or pores, so a deposited film may be denser or lighter. This composition may crystallise or unmix when it is really melted. In tests r²SCAN-D3 lowered the potential's resting cells by 20 to 75 meV/atom, so the potential's structures are approximate.", "check_against_measurements": "None of these values has been checked against measurements.", "atoms_in_the_cell": {"Ge": 14, "Sb": 14, "Te": 54}, "shows_crystalline_order": false, "formation_energy_ev_per_atom": 0.021, "r2scan_gap_ev": 0.418, "r2scan_gap_without_tail_states_ev": 0.899, "hse06_gap_ev": 0.67, "hse06_gap_without_tail_states_ev": 1.172, "relaxation": {"converged": true, "steps": 22, "energy_change_ev": -2.875, "largest_force_left_ev_per_angstrom": 0.055}, "structure_from_the_learned_potential": {"cubic_cell_side_angstrom": 14.086, "positions_angstrom": {"Ge": [[11.716, 10.21, 13.192], [1.945, 9.344, 9.801], [7.035, 2.718, 1.971], [1.405, 0.263, 9.571], [5.2, 13.652, 10.522], [4.282, 8.836, 6.312], [9.607, 6.699, 12.744], [1.718, 7.776, 4.323], [10.816, 3.721, 6.131], [11.676, 0.215, 8.134], [12.927, 11.125, 9.861], [10.052, 10.29, 3.979], [5.454, 10.564, 13.228], [4.23, 6.856, 12.066]], "Sb": [[7.142, 3.25, 12.363], [4.308, 5.094, 3.144], [7.971, 10.653, 7.201], [7.681, 13.545, 0.26], [8.721, 9.523, 1.689], [2.781, 10.964, 12.746], [11.956, 13.545, 3.832], [3.584, 3.354, 10.905], [1.225, 3.005, 0.129], [12.922, 9.684, 6.188], [10.601, 3.781, 10.105], [0.627, 4.221, 4.842], [2.574, 13.687, 4.591], [10.751, 3.126, 0.443]], "Te": [[2.242, 7.16, 1.781], [7.047, 12.14, 11.754], [9.395, 12.708, 4.795], [10.702, 7.332, 1.496], [11.769, 5.361, 7.942], [1.092, 11.8, 8.589], [6.477, 6.915, 2.717], [9.15, 5.103, 4.666], [9.274, 1.437, 2.39], [6.356, 8.144, 12.861], [9.641, 1.717, 7.345], [6.087, 11.438, 1.562], [7.801, 5.024, 0.943], [12.979, 1.37, 0.351], [13.463, 11.906, 12.302], [5.397, 13.366, 4.31], [13.0, 8.355, 0.359], [8.211, 5.363, 10.605], [7.762, 6.051, 6.86], [0.873, 4.035, 11.541], [5.992, 3.027, 4.354], [1.935, 8.163, 12.372], [9.522, 1.616, 12.432], [13.053, 1.24, 10.124], [5.916, 0.451, 6.815], [12.625, 8.494, 9.745], [2.321, 10.196, 5.179], [2.749, 1.864, 7.834], [13.418, 13.708, 6.232], [2.151, 10.665, 1.385], [4.29, 5.861, 9.637], [11.876, 5.244, 12.209], [10.306, 11.703, 0.723], [12.308, 2.91, 4.139], [5.457, 1.321, 0.366], [3.455, 6.271, 5.75], [2.895, 0.126, 11.83], [10.056, 9.156, 11.446], [10.146, 8.842, 6.218], [7.568, 8.732, 9.227], [13.28, 7.23, 4.803], [2.296, 2.288, 3.486], [5.809, 4.159, 7.216], [1.828, 13.346, 1.89], [0.824, 7.491, 8.354], [4.541, 9.151, 9.005], [4.975, 12.299, 8.221], [6.504, 9.431, 5.072], [6.453, 1.794, 9.895], [0.139, 5.198, 1.535], [0.596, 3.635, 7.661], [12.684, 10.715, 3.502], [10.618, 12.119, 9.092], [4.177, 4.651, 13.508]]}}, "structure_relaxed_by_dft": {"cubic_cell_side_angstrom": 14.086, "positions_angstrom": {"Ge": [[11.728, 10.179, 13.442], [2.053, 9.346, 9.831], [7.173, 2.621, 1.871], [1.251, 0.265, 9.73], [4.735, 13.516, 10.31], [4.101, 8.281, 7.032], [9.375, 6.695, 12.838], [1.832, 7.509, 4.195], [10.824, 3.747, 6.151], [11.775, 0.181, 7.994], [12.725, 11.099, 10.04], [9.991, 10.294, 4.007], [5.286, 10.524, 13.33], [4.246, 7.082, 11.634]], "Sb": [[7.121, 3.303, 12.367], [5.104, 5.604, 2.809], [8.2, 10.559, 7.307], [7.675, 13.493, 0.035], [8.694, 9.54, 1.693], [2.617, 11.007, 13.016], [12.035, 13.444, 3.766], [3.589, 3.334, 10.59], [1.309, 3.121, 13.737], [13.396, 9.599, 6.129], [10.655, 3.903, 10.16], [0.636, 4.026, 4.902], [2.836, 13.802, 4.654], [10.74, 3.066, 0.328]], "Te": [[2.296, 7.223, 1.545], [6.639, 12.121, 11.669], [9.432, 12.736, 4.81], [10.635, 7.288, 1.525], [11.889, 5.375, 7.916], [0.967, 11.725, 8.869], [6.902, 7.69, 3.527], [9.159, 5.067, 4.724], [9.339, 1.214, 2.237], [6.049, 8.055, 13.352], [9.73, 1.657, 7.313], [6.117, 11.495, 1.58], [7.908, 4.902, 0.811], [13.125, 1.484, 0.111], [13.25, 12.0, 12.418], [5.599, 13.63, 4.014], [13.032, 8.264, 0.535], [8.196, 5.309, 10.484], [7.925, 6.182, 6.914], [0.876, 4.366, 11.219], [5.896, 3.15, 4.056], [1.712, 8.395, 12.316], [9.544, 1.604, 12.29], [12.903, 1.07, 10.207], [6.048, 0.419, 6.63], [12.292, 8.503, 10.087], [2.208, 9.903, 5.327], [2.604, 1.637, 7.883], [13.53, 13.524, 6.171], [2.061, 10.6, 1.613], [4.547, 5.709, 9.144], [11.733, 5.432, 12.306], [10.406, 11.822, 0.884], [12.214, 2.904, 4.118], [5.537, 1.294, 0.209], [3.568, 5.779, 5.267], [2.574, 0.425, 11.979], [9.948, 9.392, 11.678], [10.163, 8.76, 6.133], [7.711, 8.672, 9.288], [13.342, 7.114, 4.686], [2.225, 2.172, 3.403], [5.983, 4.143, 7.221], [1.558, 13.391, 2.182], [0.686, 7.66, 8.421], [4.688, 9.475, 9.606], [5.219, 11.998, 7.711], [5.951, 9.827, 5.507], [6.229, 1.591, 9.995], [0.478, 5.073, 1.63], [0.588, 3.609, 7.827], [12.583, 10.617, 3.452], [10.547, 12.207, 9.043], [4.349, 4.724, 13.047]]}}, "run_times": ["a learned potential's quench at 0.5 K/ps in LAMMPS, 4 melts to a run, 4 runs (400 atoms): 5,515 to 7,130 s each on 4 vCPUs (AMD EPYC).", "a learned potential's quench of 6 small cells in LAMMPS (82 atoms): 229 s on 4 vCPUs (AMD EPYC).", "r²SCAN-D3 relaxation, 6 runs (82 to 83 atoms): 209 to 888 s each on 16 vCPUs (AMD EPYC, Intel Xeon).", "r²SCAN-D3 single point, 6 runs (82 to 83 atoms): 11 to 25 s each on 16 vCPUs (AMD EPYC, Intel Xeon).", "HSE06 single point, 6 runs (82 to 83 atoms): 39 to 93 s each on 16 vCPUs (AMD EPYC, Intel Xeon)."]}